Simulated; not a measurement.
{"material": "Pm-3m CoAl(100) on P2₁/m ZrS₃(001)", "family": "metals on semiconductors and insulators", "design": {"substrate": "ZrS3", "film": "CoAl", "fit": 1}, "method": "One abrupt interface between two stoichiometric slabs in vacuum, at 0 K, with the film strained to the substrate. Indices are on the axes of each space group's standard setting. Each crystal was relaxed beforehand in r²SCAN+rVV10 in VASP. The learned potential PET-MAD ranked its faces and endings, and with D3 chose the arrangement, and but for magnetic metals and some other magnets set the film's thinning and inner displacements and each slab's far face, which DFT holds as they are. r²SCAN+rVV10 in our DFT code (PAW, 480 eV, dipole correction) relaxed up to 6 Å on each side of the interface, and the same atoms of each slab alone, for up to three pairs of endings. The values are those of the pair with the highest work of separation less the cost of its two cuts, which is the potential's less what the bare slabs gain in DFT. Band edges are those of the unstrained bulk crystals in HSE06, plus any spin–orbit shift from r²SCAN in VASP, lined up by the atoms' potentials in each slab's middle, and followed to the interface along any field there.", "check_against_measurements": {"summary": "The barriers were compared with published measurements on 249 pairs, whatever face was measured and with a pair's two barriers related by its measured gap, and were 0.45 eV off for electrons and 0.53 for holes (root mean square), with the largest misses on wide gaps. Their differences between two substrates under one metal beat predicting none, though for electrons only narrowly without the gaps of over 5 eV, but those between two metals on one substrate didn't: they were 0.44 eV off against 0.38, though 70% of those measured at 0.2 eV or more had the right sign. The works were compared with those of 62 pairs, mostly from liquid drops on ceramics or glass and then raised by 28% (the median by which the solid metals' calculated surface energies exceed their liquids' measured surface tensions), and were 0.76 J/m² too high on average, most of all on nitrides, SiC and diamond, and their differences were worse than predicting none (1.04 against 0.54 J/m²). The dipole is unchecked. Where two metals' barriers were calculated to differ by 0.65 eV or more, the measured difference was typically a third of that, so a ranking of metals is the calculation's, and may not hold in real contacts. The 25 electron barriers that were calculated at 0.6 eV or less, with 1.5 eV or more for holes, were 0.5 eV too low on average. About a fifth of the library was added after this comparison: most of its magnets, ordered alloys and semimetals, every crystal of over 24 atoms, and those with Pr, Nd or a noble gas. Eleven electron barriers with those metals, seven of them Cr's, were then 0.77 eV off, or 0.43 without Cr on BN, which was 2.2 eV too low. Three more were stopped unfinished.", "properties": {"electron barrier": {"bar": "missed, with an error in a change of substrate of 0.63 eV, against a bar of 0.40 and 1.31 for predicting no change", "least_change_taken_as_resolved": "0.65 eV"}, "hole barrier": {"bar": "missed, with an error in a change of substrate of 0.80 eV, against a bar of 0.40 and 1.71 for predicting no change", "least_change_taken_as_resolved": "0.8 eV"}}, "failed": {"a barrier's change between two metals on one substrate": "an error of 0.44 eV, against a bar of 0.40 and 0.38 for predicting no change", "work of separation": "an error in a change of 1.04 J/m², against a bar of 0.45 and 0.54 for predicting no change"}}, "known_limit": "Against measurements of liquid metals on crystals with a gap, this method's works of separation did worse than predicting no change. They are those of ideal, clean faces, and can be many times the measured ones, above all on diamond, SiC and nitrides.", "warnings": ["Nothing tests how far the two crystals would react in time, or whether this interface could be grown. Other faces, endings or oxygen contents can give very different values."], "caution": "Some of these results are doubtful; see the notes after them.", "substrate": {"formula": "ZrS3", "space_group": "P2_1/m", "lattice_lengths_A": [5.143, 3.637, 9.022], "face": "(001)", "cells_in_the_ending": 1, "outer_planes_before_relaxing": "S₂, Zr at 1.6 Å, S at 2.5 Å", "on_the_relaxed_bare_face": "each element's outermost atom lies at a depth of 0.0 Å for S and 1.6 Å for Zr", "hse06_gap_eV": 1.97, "r2scan_rvv10_gap_without_spin_orbit_coupling_eV": 1.43, "spin_orbit_coupling_included": true, "bare_ionisation_energy_eV": 6.6, "bare_electron_affinity_eV": 4.64}, "film": {"formula": "CoAl", "space_group": "Pm-3m", "lattice_lengths_A": [2.817, 2.817, 2.817], "face": "(100)", "cells_in_the_ending": 1, "outer_planes_before_relaxing": "Co, Al at 1.4 Å, Co at 2.8 Å", "on_the_relaxed_bare_face": "each element's outermost atom lies at a depth of 0.0 Å for Co and 1.3 Å for Al", "note": "The lattice lengths are the unstrained crystal's, and the bare levels the strained film's.", "bare_work_function_eV": 4.37}, "fit": "12 cells of CoAl(100) on 5 of ZrS₃(001), with [01-3] along [120], in 93.5 Å² and 240 atoms; the film is strained by +2.1% and −3.8% in the plane and +0.7% along its normal", "values": {"electron_barrier_eV": 0.25, "hole_barrier_eV": 1.71, "work_of_separation_J_per_m2": 2.92, "shortest_distance_across_A": 2.12, "interface_dipole_eV": -0.52}, "standard_errors": {"electron_barrier_eV": 0.2, "hole_barrier_eV": 0.2, "interface_dipole_eV": 0.2}, "definitions": {"electron_barrier_eV": "The substrate's conduction edge less the Fermi level.", "hole_barrier_eV": "The Fermi level less the substrate's valence edge.", "work_of_separation_J_per_m2": "The energy to part the interface into two relaxed slabs, with the film still strained.", "shortest_distance_across_A": "The shortest distance between an atom of the substrate and one of the film.", "interface_dipole_eV": "How far joining raises the film's levels against the substrate's, from where a common vacuum level puts them.", "standard_errors": "Rough allowances for tied endings, a field in a slab, charge in r²SCAN's bands or a semimetal's gap on the k-mesh. They aren't statistical, and leave out the method's own error."}, "search": ["the learned potential PET-MAD, with D3's dispersion, relaxed 32 placings of 2 pairs of endings, and has a work of separation of 3.19 J/m² for this one", "ZrS₃ ends, before relaxing and in one cell of its face, in S₂, Zr at 1.6 Å, S at 2.5 Å", "CoAl ends, before relaxing and in one cell of its face, in Co, Al at 1.4 Å, Co at 2.8 Å"], "other_endings": ["in the same DFT with CoAl ending in Al, Co at 1.4 Å, Al at 2.8 Å, which ranks 1.18 J/m² behind: electron barrier 0.02 eV, hole barrier 1.95 eV, dipole −0.50 eV and work of separation 1.73 J/m², with a bare work function of 4.15 eV for CoAl and Al–S nearest across (its joined cell's furthest atom, of S, moved 0.56 Å; less sure, for charge in r²SCAN's own bands and the start of a reaction or of mixing)"], "bonding": "shortest distance across 2.12 Å (Co–S, the film's atom first); contacts within 1.17 times their covalent radii and 0.7 Å of both atoms' shortest: Co–S 22.5 per nm² at 2.12–2.38 Å, Al–S 2.1 per nm² at 2.56–2.64 Å", "structure": {"cell_A": [[-7.273, 5.143, 0.0], [-3.637, -10.286, 0.0], [0.0, 0.0, 51.2]], "symbols": "S S Zr S S Zr S S S S Zr S S Zr S S S S Zr S S Zr S S S S Zr S S Zr S S S S Zr S S Zr S S S S Zr S S Zr S S S S Zr S S Zr S S S S Zr S S Zr S S S S Zr S S Zr S S S S Zr S S Zr S S S S Zr S S Zr S S S S Zr S S Zr S S S S Zr S S Zr S S S S Zr S S Zr S S S S Zr S S Zr S S Al Co Al Co Al Co Al Co Al Co Al Co Al Co Al Co Al Co Al Co Al Co Al Co Al Co Al Co Al Co Al Co Al Co Al Co Al Co Al Co Al Co Al Co Al Co Al Co Al Co Al Co Al Co Al Co Al Co Al Co Al Co Al Co Al Co Al Co Al Co Al Co Al Co Al Co Al Co Al Co Al Co Al Co Al Co Al Co Al Co Al Co Al Co Al Co Al Co Al Co Al Co Al Co Al Co Al Co Al Co Al Co Al Co Al Co Al Co Al Co", "substrate_atoms": 120, "positions_from_the_learned_potential_A": [[-6.36, -0.09, 6.51], [-6.37, -3.16, 6.52], [-4.55, -4.2, 8.09], [-4.55, -1.62, 9.0], [-6.37, -4.2, 9.95], [-6.36, -1.63, 10.86], [-4.55, -2.67, 12.42], [-4.55, -0.61, 12.44], [-6.36, -4.06, 15.46], [-6.36, -1.99, 15.48], [-4.55, -3.03, 17.04], [-4.55, -0.46, 17.94], [-6.36, -3.04, 18.91], [-6.36, -0.46, 19.81], [-4.55, -1.5, 21.37], [-4.55, -4.58, 21.39], [-6.36, -2.89, 24.41], [-6.36, -0.83, 24.43], [-4.55, -1.87, 25.99], [-4.62, -4.47, 26.81], [-6.36, -1.87, 27.93], [-6.31, -4.49, 28.77], [-4.54, -0.85, 30.91], [-4.41, -3.56, 30.31], [-10.0, -5.23, 6.51], [-6.37, 1.98, 6.52], [-4.55, 0.95, 8.09], [-8.18, -6.77, 9.0], [-6.37, 0.94, 9.95], [-6.36, 3.52, 10.86], [-4.55, 2.47, 12.42], [-8.18, -5.75, 12.44], [-6.36, 1.09, 15.46], [-6.36, 3.15, 15.48], [-4.55, 2.11, 17.04], [-8.18, -5.6, 17.94], [-6.36, 2.11, 18.91], [-10.0, -5.61, 19.81], [-8.18, -6.65, 21.37], [-4.55, 0.56, 21.39], [-6.36, 2.25, 24.41], [-6.36, 4.31, 24.43], [-8.18, -7.01, 25.99], [-4.51, 0.7, 26.98], [-6.36, 3.31, 27.86], [-6.35, 0.76, 28.77], [-8.07, -5.48, 30.28], [-4.64, 1.92, 30.27], [-2.73, -0.09, 6.51], [-2.73, -3.16, 6.52], [-8.18, 0.95, 8.09], [-0.91, -1.62, 9.0], [-2.73, -4.2, 9.95], [-2.73, -1.63, 10.86], [-8.18, 2.47, 12.42], [-0.91, -0.61, 12.44], [-2.73, -4.06, 15.46], [-2.73, -1.99, 15.48], [-8.18, 2.11, 17.04], [-0.91, -0.46, 17.94], [-2.73, -3.04, 18.91], [-2.73, -0.46, 19.81], [-0.91, -1.5, 21.37], [-8.18, 0.56, 21.39], [-2.73, -2.89, 24.41], [-2.73, -0.83, 24.43], [-0.91, -1.87, 25.99], [-8.11, 0.73, 26.84], [-2.79, -1.84, 27.84], [-2.76, -4.43, 28.53], [-1.06, -0.64, 30.25], [-8.26, 1.98, 30.06], [-6.36, -5.23, 6.51], [-6.37, -8.31, 6.52], [-4.55, -9.34, 8.09], [-4.55, -6.77, 9.0], [-2.73, 0.94, 9.95], [-6.36, -6.77, 10.86], [-4.55, -7.81, 12.42], [-4.55, -5.75, 12.44], [-2.73, 1.09, 15.46], [-6.36, -7.14, 15.48], [-4.55, -8.18, 17.04], [-4.55, -5.6, 17.94], [-6.36, -8.18, 18.91], [-6.36, -5.61, 19.81], [-4.55, -6.65, 21.37], [-0.91, 0.56, 21.39], [-6.36, -8.03, 24.41], [-6.36, -5.97, 24.43], [-4.55, -7.01, 25.99], [-4.55, -9.58, 26.99], [-6.37, -7.03, 27.85], [-2.7, 0.73, 28.89], [-4.45, -5.88, 30.03], [-4.39, -8.13, 30.26], [-2.73, -5.23, 6.51], [-10.01, -3.16, 6.52], [-8.18, -4.2, 8.09], [-8.18, -1.62, 9.0], [-10.0, -4.2, 9.95], [-2.73, -6.77, 10.86], [-8.18, -2.67, 12.42], [-8.18, -0.61, 12.44], [-10.0, -4.06, 15.46], [-2.73, -7.14, 15.48], [-8.18, -3.03, 17.04], [-8.18, -0.46, 17.94], [-10.0, -3.04, 18.91], [-2.73, -5.61, 19.81], [-8.18, -1.5, 21.37], [-8.18, -4.58, 21.39], [-10.0, -2.89, 24.41], [-2.73, -5.97, 24.43], [-8.18, -1.87, 25.99], [-8.2, -4.43, 26.99], [-2.67, -7.04, 27.82], [-10.03, -4.41, 28.88], [-8.33, -0.18, 30.15], [-8.19, -2.66, 30.94], [-9.08, -5.16, 44.69], [-7.27, -4.3, 43.35], [-9.08, -5.16, 41.89], [-7.26, -4.31, 40.49], [-9.08, -5.16, 39.08], [-7.26, -4.31, 37.66], [-9.08, -5.17, 36.25], [-7.28, -4.32, 34.84], [-9.14, -5.17, 33.39], [-7.42, -4.35, 32.0], [-4.54, -9.45, 44.69], [-9.99, -3.45, 43.35], [-4.54, -9.45, 41.89], [-9.99, -3.45, 40.49], [-4.54, -9.45, 39.08], [-9.99, -3.45, 37.66], [-4.54, -9.45, 36.26], [-10.0, -3.45, 34.86], [-4.54, -9.46, 33.46], [-10.06, -3.42, 31.87], [-3.63, 1.7, 44.69], [-5.45, -7.73, 43.35], [-3.63, 1.69, 41.89], [-5.45, -7.73, 40.49], [-3.63, 1.69, 39.08], [-5.45, -7.74, 37.66], [-3.62, 1.7, 36.26], [-5.44, -7.73, 34.84], [-3.57, 1.68, 33.4], [-5.36, -7.79, 32.12], [-6.36, 2.55, 44.69], [-8.17, -6.88, 43.35], [-6.36, 2.55, 41.89], [-8.17, -6.88, 40.49], [-6.36, 2.55, 39.08], [-8.17, -6.88, 37.66], [-6.35, 2.55, 36.25], [-8.17, -6.88, 34.82], [-6.35, 2.56, 33.39], [-8.18, -6.91, 31.92], [-1.81, -1.73, 44.69], [-7.27, 4.27, 43.35], [-1.81, -1.73, 41.89], [-7.26, 4.27, 40.49], [-1.81, -1.74, 39.08], [-7.26, 4.26, 37.66], [-1.81, -1.74, 36.26], [-7.26, 4.26, 34.86], [-1.86, -1.73, 33.43], [-7.36, 4.29, 32.12], [-4.54, -0.87, 44.69], [-2.72, -0.02, 43.35], [-4.54, -0.88, 41.89], [-2.72, -0.02, 40.49], [-4.54, -0.88, 39.08], [-2.72, -0.02, 37.66], [-4.54, -0.88, 36.27], [-2.72, -0.02, 34.88], [-4.53, -0.86, 33.51], [-2.67, -0.08, 31.87], [-7.27, -0.02, 44.69], [-5.45, 0.84, 43.35], [-7.27, -0.02, 41.89], [-5.45, 0.84, 40.49], [-7.26, -0.02, 39.08], [-5.45, 0.84, 37.66], [-7.27, -0.01, 36.26], [-5.43, 0.85, 34.85], [-7.2, -0.01, 33.44], [-5.3, 0.84, 32.0], [-2.72, -4.3, 44.69], [-8.17, 1.7, 43.35], [-2.72, -4.31, 41.89], [-8.17, 1.69, 40.49], [-2.72, -4.31, 39.08], [-8.17, 1.69, 37.66], [-2.72, -4.31, 36.25], [-8.17, 1.69, 34.86], [-2.72, -4.3, 33.41], [-8.18, 1.71, 32.17], [-5.45, -3.45, 44.69], [-3.63, -2.59, 43.35], [-5.45, -3.45, 41.89], [-3.63, -2.59, 40.49], [-5.45, -3.45, 39.08], [-3.63, -2.59, 37.66], [-5.45, -3.46, 36.26], [-3.64, -2.59, 34.86], [-5.51, -3.45, 33.43], [-3.77, -2.56, 32.07], [-8.18, -2.59, 44.69], [-6.36, -1.73, 43.35], [-8.17, -2.59, 41.89], [-6.36, -1.73, 40.49], [-8.17, -2.59, 39.08], [-6.36, -1.74, 37.66], [-8.18, -2.6, 36.26], [-6.36, -1.73, 34.88], [-8.19, -2.61, 33.49], [-6.35, -1.72, 32.03], [-3.63, -6.87, 44.69], [-9.08, -0.88, 43.35], [-3.63, -6.88, 41.89], [-9.08, -0.88, 40.49], [-3.63, -6.88, 39.08], [-9.08, -0.88, 37.66], [-3.63, -6.87, 36.25], [-9.08, -0.88, 34.85], [-3.59, -6.86, 33.38], [-8.91, -0.87, 32.06], [-6.36, -6.02, 44.69], [-4.54, -5.16, 43.35], [-6.36, -6.02, 41.89], [-4.54, -5.16, 40.49], [-6.36, -6.02, 39.08], [-4.54, -5.16, 37.66], [-6.35, -6.02, 36.25], [-4.54, -5.16, 34.82], [-6.35, -6.03, 33.36], [-4.53, -5.1, 32.01]], "relaxed_positions_A": [[-6.36, -0.09, 6.51], [-6.37, -3.16, 6.52], [-4.55, -4.2, 8.09], [-4.55, -1.62, 9.0], [-6.37, -4.2, 9.95], [-6.36, -1.63, 10.86], [-4.55, -2.67, 12.42], [-4.55, -0.61, 12.44], [-6.36, -4.06, 15.46], [-6.36, -1.99, 15.48], [-4.55, -3.03, 17.04], [-4.55, -0.46, 17.94], [-6.36, -3.04, 18.91], [-6.36, -0.46, 19.81], [-4.55, -1.5, 21.37], [-4.55, -4.58, 21.39], [-6.36, -2.89, 24.41], [-6.36, -0.83, 24.43], [-4.55, -1.87, 25.99], [-4.64, -4.46, 26.8], [-6.36, -1.87, 27.92], [-6.34, -4.49, 28.8], [-4.57, -0.83, 30.88], [-4.39, -3.55, 30.27], [-10.0, -5.23, 6.51], [-6.37, 1.98, 6.52], [-4.55, 0.95, 8.09], [-8.18, -6.77, 9.0], [-6.37, 0.94, 9.95], [-6.36, 3.52, 10.86], [-4.55, 2.47, 12.42], [-8.18, -5.75, 12.44], [-6.36, 1.09, 15.46], [-6.36, 3.15, 15.48], [-4.55, 2.11, 17.04], [-8.18, -5.6, 17.94], [-6.36, 2.11, 18.91], [-10.0, -5.61, 19.81], [-8.18, -6.65, 21.37], [-4.55, 0.56, 21.39], [-6.36, 2.25, 24.41], [-6.36, 4.31, 24.43], [-8.18, -7.01, 25.99], [-4.51, 0.7, 26.97], [-6.36, 3.3, 27.85], [-6.33, 0.76, 28.82], [-8.06, -5.47, 30.27], [-4.66, 1.94, 30.26], [-2.73, -0.09, 6.51], [-2.73, -3.16, 6.52], [-8.18, 0.95, 8.09], [-0.91, -1.62, 9.0], [-2.73, -4.2, 9.95], [-2.73, -1.63, 10.86], [-8.18, 2.47, 12.42], [-0.91, -0.61, 12.44], [-2.73, -4.06, 15.46], [-2.73, -1.99, 15.48], [-8.18, 2.11, 17.04], [-0.91, -0.46, 17.94], [-2.73, -3.04, 18.91], [-2.73, -0.46, 19.81], [-0.91, -1.5, 21.37], [-8.18, 0.56, 21.39], [-2.73, -2.89, 24.41], [-2.73, -0.83, 24.43], [-0.91, -1.87, 25.99], [-8.08, 0.72, 26.84], [-2.78, -1.84, 27.83], [-2.76, -4.44, 28.49], [-1.07, -0.66, 30.25], [-8.3, 2.0, 30.03], [-6.36, -5.23, 6.51], [-6.37, -8.31, 6.52], [-4.55, -9.34, 8.09], [-4.55, -6.77, 9.0], [-2.73, 0.94, 9.95], [-6.36, -6.77, 10.86], [-4.55, -7.81, 12.42], [-4.55, -5.75, 12.44], [-2.73, 1.09, 15.46], [-6.36, -7.14, 15.48], [-4.55, -8.18, 17.04], [-4.55, -5.6, 17.94], [-6.36, -8.18, 18.91], [-6.36, -5.61, 19.81], [-4.55, -6.65, 21.37], [-0.91, 0.56, 21.39], [-6.36, -8.03, 24.41], [-6.36, -5.97, 24.43], [-4.55, -7.01, 25.99], [-4.56, -9.58, 26.97], [-6.37, -7.03, 27.85], [-2.7, 0.76, 28.92], [-4.43, -5.88, 30.02], [-4.35, -8.15, 30.27], [-2.73, -5.23, 6.51], [-10.01, -3.16, 6.52], [-8.18, -4.2, 8.09], [-8.18, -1.62, 9.0], [-10.0, -4.2, 9.95], [-2.73, -6.77, 10.86], [-8.18, -2.67, 12.42], [-8.18, -0.61, 12.44], [-10.0, -4.06, 15.46], [-2.73, -7.14, 15.48], [-8.18, -3.03, 17.04], [-8.18, -0.46, 17.94], [-10.0, -3.04, 18.91], [-2.73, -5.61, 19.81], [-8.18, -1.5, 21.37], [-8.18, -4.58, 21.39], [-10.0, -2.89, 24.41], [-2.73, -5.97, 24.43], [-8.18, -1.87, 25.99], [-8.2, -4.44, 26.97], [-2.68, -7.05, 27.81], [-10.05, -4.47, 28.89], [-8.35, -0.18, 30.14], [-8.15, -2.65, 30.94], [-9.08, -5.15, 44.74], [-7.26, -4.3, 43.4], [-9.08, -5.16, 41.94], [-7.26, -4.3, 40.54], [-9.08, -5.16, 39.13], [-7.26, -4.3, 37.71], [-9.08, -5.16, 36.28], [-7.27, -4.31, 34.86], [-9.13, -5.16, 33.41], [-7.39, -4.36, 32.01], [-4.53, -9.44, 44.74], [-9.99, -3.44, 43.4], [-4.53, -9.44, 41.94], [-9.99, -3.44, 40.54], [-4.53, -9.44, 39.13], [-9.99, -3.44, 37.71], [-4.53, -9.44, 36.29], [-9.99, -3.44, 34.87], [-4.54, -9.45, 33.45], [-10.03, -3.4, 31.87], [-3.62, 1.7, 44.74], [-5.44, -7.73, 43.4], [-3.62, 1.7, 41.94], [-5.44, -7.73, 40.54], [-3.62, 1.7, 39.13], [-5.44, -7.73, 37.71], [-3.62, 1.71, 36.28], [-5.43, -7.72, 34.86], [-3.57, 1.69, 33.42], [-5.39, -7.78, 32.09], [-6.35, 2.56, 44.74], [-8.17, -6.87, 43.4], [-6.35, 2.56, 41.94], [-8.17, -6.87, 40.54], [-6.35, 2.56, 39.13], [-8.17, -6.87, 37.71], [-6.35, 2.56, 36.28], [-8.16, -6.87, 34.86], [-6.35, 2.57, 33.41], [-8.17, -6.9, 31.95], [-1.8, -1.73, 44.74], [-7.26, 4.27, 43.4], [-1.8, -1.73, 41.94], [-7.26, 4.27, 40.54], [-1.8, -1.73, 39.13], [-7.26, 4.27, 37.71], [-1.8, -1.73, 36.29], [-7.26, 4.27, 34.87], [-1.83, -1.73, 33.43], [-7.32, 4.31, 32.1], [-4.53, -0.87, 44.74], [-2.71, -0.01, 43.4], [-4.53, -0.87, 41.94], [-2.71, -0.01, 40.54], [-4.53, -0.87, 39.13], [-2.71, -0.01, 37.71], [-4.53, -0.87, 36.3], [-2.71, -0.02, 34.89], [-4.52, -0.87, 33.52], [-2.71, -0.09, 31.89], [-7.26, -0.01, 44.74], [-5.44, 0.84, 43.4], [-7.26, -0.01, 41.94], [-5.44, 0.84, 40.54], [-7.26, -0.01, 39.13], [-5.44, 0.84, 37.71], [-7.26, -0.01, 36.29], [-5.42, 0.85, 34.87], [-7.21, -0.01, 33.46], [-5.31, 0.85, 32.01], [-2.71, -4.3, 44.74], [-8.17, 1.7, 43.4], [-2.71, -4.3, 41.94], [-8.17, 1.7, 40.54], [-2.71, -4.3, 39.13], [-8.17, 1.7, 37.71], [-2.71, -4.3, 36.28], [-8.16, 1.7, 34.88], [-2.71, -4.3, 33.42], [-8.17, 1.7, 32.15], [-5.44, -3.44, 44.74], [-3.62, -2.58, 43.4], [-5.44, -3.44, 41.94], [-3.62, -2.59, 40.54], [-5.44, -3.44, 39.13], [-3.62, -2.59, 37.71], [-5.44, -3.45, 36.29], [-3.63, -2.59, 34.89], [-5.49, -3.44, 33.45], [-3.75, -2.55, 32.05], [-8.17, -2.58, 44.74], [-6.35, -1.73, 43.4], [-8.17, -2.59, 41.94], [-6.35, -1.73, 40.54], [-8.17, -2.59, 39.13], [-6.35, -1.73, 37.71], [-8.17, -2.59, 36.3], [-6.35, -1.73, 34.9], [-8.18, -2.6, 33.5], [-6.34, -1.7, 32.06], [-3.62, -6.87, 44.74], [-9.08, -0.87, 43.4], [-3.62, -6.87, 41.94], [-9.08, -0.87, 40.54], [-3.62, -6.87, 39.13], [-9.08, -0.87, 37.71], [-3.62, -6.87, 36.28], [-9.08, -0.87, 34.87], [-3.59, -6.85, 33.39], [-8.93, -0.87, 32.06], [-6.35, -6.01, 44.74], [-4.53, -5.16, 43.4], [-6.35, -6.01, 41.94], [-4.53, -5.16, 40.54], [-6.35, -6.01, 39.13], [-4.53, -5.16, 37.71], [-6.35, -6.02, 36.28], [-4.53, -5.15, 34.85], [-6.34, -6.03, 33.39], [-4.53, -5.09, 32.01]], "largest_force_eV_per_A": 0.021}, "notes_on_the_results": {"warnings": ["The Fermi level has reached r²SCAN's own conduction band, whose carriers hold it back, so the barriers are less sure. The edges are read just behind the relaxed atoms.", "The crystals have begun to react or mix, and the values include that. These atoms have lost at least half of their shortest bonds to their own crystal, and are bonded to the other: 3 S of ZrS₃ (from S to Co)."]}, "run_times": ["structure search with the learned potential PET-MAD and D3 (240 atoms): 514 s on 16 vCPUs (AMD EPYC).", "r²SCAN+rVV10 potentials and edges of a bulk crystal in our DFT code (8 atoms): 8 s on 16 vCPUs (AMD EPYC).", "HSE06 band edges of a bulk crystal in our DFT code (8 atoms): 9 s on 16 vCPUs (AMD EPYC).", "r²SCAN+rVV10 relaxation of a slab in our DFT code, 5 runs (120 to 240 atoms): 105 to 726 s each on 16 vCPUs (Intel Xeon).", "r²SCAN+rVV10 single point of a slab in our DFT code, 2 runs (240 atoms): 474 to 485 s each on 60 vCPUs (AMD EPYC, Intel Xeon).", "r²SCAN+rVV10 single point of a slab in our DFT code, 3 runs (120 atoms): 154 to 336 s each on 16 vCPUs (Intel Xeon)."]}